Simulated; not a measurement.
{"material": "R-3 ZnTiO₃(0001) on I4/mmm OsAl₂(101)", "family": "junctions of semiconductors and insulators", "design": {"substrate": "OsAl2", "film": "ZnTiO3", "fit": 1}, "method": "One abrupt interface between two stoichiometric slabs in vacuum, at 0 K, with the film strained to the substrate. Indices are on the axes of each space group's standard setting. Each crystal was relaxed beforehand in r²SCAN+rVV10 in VASP. The learned potential PET-MAD ranked its faces and endings, and with D3 chose the arrangement, and but for magnetic metals and some other magnets set the film's thinning and inner displacements and each slab's far face, which DFT holds as they are. r²SCAN+rVV10 in our DFT code (PAW, 480 eV, dipole correction) relaxed up to 6 Å on each side of the interface, and the same atoms of each slab alone, for up to three pairs of endings. The values are those of the pair with the highest work of separation less the cost of its two cuts, which is the potential's less what the bare slabs gain in DFT. Band edges are those of the unstrained bulk crystals in HSE06, plus any spin–orbit shift from r²SCAN in VASP, lined up by the atoms' potentials in each slab's middle, and followed to the interface along any field there.", "check_against_measurements": {"summary": "The valence offsets were compared with published measurements on 103 pairs, whatever face was measured, and the conduction offsets on 40, many of them derived from measured gaps. They were 0.91 and 0.93 eV off (root mean square). Half of the valence offsets were within 0.38 eV, but 19 missed by over 1 eV, and the worst by 3.9 eV. Sorted afterwards, those with a face that is said to be made neutral by a partly filled plane, or with a warning of a field, did no better than predicting no change, and those with a gap of over 6 eV were about 1.2 eV off. The work and the dipole are unchecked. About a fifth of the library was added after this comparison: most of its magnets, ordered alloys and semimetals, every crystal of over 24 atoms, and those with Pr, Nd or a noble gas.", "properties": {"valence offset": {"bar": "missed, with a mean error in a change of 0.92 eV, against a bar of 0.35 and 1.76 for predicting no change", "least_change_taken_as_resolved": "0.95 eV"}, "conduction offset": {"bar": "missed, with a mean error in a change of 0.70 eV, against a bar of 0.35 and 1.42 for predicting no change", "least_change_taken_as_resolved": "0.95 eV"}}}, "known_limit": "Our DFT code often warns that a k-mesh, which is shifted off Γ, lacks the crystal's symmetry. For 107 bulk crystals with that warning, the HSE06 gaps were within 0.1 eV of VASP's. Its effect on the slabs is untested.", "warnings": ["Nothing tests how far the two crystals would react in time, or whether this interface could be grown. Other faces, endings or oxygen contents can give very different values."], "caution": "Some of these results are doubtful; see the notes after them.", "substrate": {"formula": "OsAl2", "space_group": "I4/mmm", "lattice_lengths_A": [3.149, 3.149, 8.285], "face": "(101)", "cells_in_the_ending": 1, "outer_planes_before_relaxing": "Al, Os at 1.0 Å, Al at 2.0 Å, Al at 2.9 Å", "on_the_relaxed_bare_face": "each element's outermost atom lies at a depth of 0.0 Å for Al and 1.0 Å for Os", "hse06_gap_eV": 1.03, "r2scan_rvv10_gap_without_spin_orbit_coupling_eV": 0.5, "spin_orbit_coupling_included": true, "bare_ionisation_energy_eV": 4.53, "bare_electron_affinity_eV": 3.5}, "film": {"formula": "ZnTiO3", "space_group": "R-3", "lattice_lengths_A": [5.069, 5.069, 13.822], "face": "(0001)", "cells_in_the_ending": 1, "outer_planes_before_relaxing": "Zn, O₃ at 0.8 Å, Ti at 1.6 Å, Ti at 2.2 Å", "on_the_relaxed_bare_face": "each element's outermost atom lies at a depth of 0.0 Å for Zn, 0.2 Å for O and 1.0 Å for Ti", "note": "The lattice lengths are the unstrained crystal's, and the bare levels the strained film's.", "hse06_gap_eV": 4.76, "r2scan_rvv10_gap_without_spin_orbit_coupling_eV": 3.45, "spin_orbit_coupling_included": true, "bare_ionisation_energy_eV": 7.64, "bare_electron_affinity_eV": 2.88}, "fit": "3 cells of ZnTiO₃(0001) on 5 of OsAl₂(101), with [1-100] along [10-1], in 69.8 Å² and 240 atoms; the film is strained by +3.5% and +0.9% in the plane and −1.6% along its normal", "values": {"valence_offset_eV": -3.94, "conduction_offset_eV": -0.21, "work_of_separation_J_per_m2": 2.58, "shortest_distance_across_A": 1.8, "interface_dipole_eV": -0.83, "alignment": "staggered (type II), with the lower conduction edge in ZnTiO₃ and the higher valence edge in OsAl₂"}, "standard_errors": {}, "definitions": {"valence_offset_eV": "The film's valence edge less the substrate's.", "conduction_offset_eV": "The film's conduction edge less the substrate's.", "work_of_separation_J_per_m2": "The energy to part the interface into two relaxed slabs, with the film still strained.", "shortest_distance_across_A": "The shortest distance between an atom of the substrate and one of the film.", "interface_dipole_eV": "How far joining raises the film's levels against the substrate's, from where a common vacuum level puts them."}, "search": ["the learned potential PET-MAD, with D3's dispersion, relaxed 32 placings, and has a work of separation of 2.71 J/m² for this one", "OsAl₂ ends, before relaxing and in one cell of its face, in Al, Os at 1.0 Å, Al at 2.0 Å, Al at 2.9 Å", "ZnTiO₃ ends, before relaxing and in one cell of its face, in Zn, O₃ at 0.8 Å, Ti at 1.6 Å, Ti at 2.2 Å"], "other_endings": [], "bonding": "shortest distance across 1.80 Å (O–Al, the film's atom first); contacts within 1.17 times their covalent radii and 0.7 Å of both atoms' shortest: O–Al 10.0 per nm² at 1.80–1.95 Å, Zn–Al 4.3 per nm² at 2.47–2.72 Å, Zn–Os 8.6 per nm² at 2.49–2.76 Å", "structure": {"cell_A": [[0.0, 8.863, 0.0], [-7.873, -4.432, 0.0], [0.0, 0.0, 53.76]], "symbols": "Al Os Al Al Os Al Al Os Al Al Os Al Al Os Al Al Os Al Al Os Al Al Os Al Al Os Al Al Os Al Al Os Al Al Os Al Al Os Al Al Os Al Al Os Al Al Os Al Al Os Al Al Os Al Al Os Al Al Os Al Al Os Al Al Os Al Al Os Al Al Os Al Al Os Al Al Os Al Al Os Al Al Os Al Al Os Al Al Os Al Al Os Al Al Os Al Al Os Al Al Os Al Al Os Al Al Os Al Al Os Al Al Os Al Al Os Al Al Os Al Zn O O O Ti Ti O O O Zn Zn O O O Ti Ti O O O Zn Zn O O O Ti Ti O O O Zn Zn O O O Ti Ti O O O Zn Zn O O O Ti Ti O O O Zn Zn O O O Ti Ti O O O Zn Zn O O O Ti Ti O O O Zn Zn O O O Ti Ti O O O Zn Zn O O O Ti Ti O O O Zn Zn O O O Ti Ti O O O Zn Zn O O O Ti Ti O O O Zn Zn O O O Ti Ti O O O Zn", "substrate_atoms": 120, "positions_from_the_learned_potential_A": [[-4.72, 0.76, 6.57], [-4.72, 3.48, 7.55], [-6.3, 1.68, 8.49], [-6.3, 4.13, 9.4], [-4.72, 2.32, 10.49], [-6.3, 0.51, 11.44], [-6.3, 2.97, 12.42], [-4.72, 1.16, 13.42], [-4.72, 3.79, 14.41], [-6.3, 1.85, 15.36], [-4.72, 0.04, 16.36], [-4.72, 2.67, 17.36], [-6.3, 0.73, 18.31], [-6.3, 3.36, 19.3], [-4.72, 1.55, 20.3], [-4.72, 4.05, 21.25], [-6.3, 2.24, 22.25], [-4.72, 0.43, 23.24], [-4.72, 2.89, 24.2], [-6.29, 1.1, 25.16], [-6.26, 3.7, 26.2], [-4.69, 1.73, 27.18], [-6.32, -0.06, 28.03], [-6.22, 2.55, 29.19], [-1.57, 0.76, 6.57], [-1.57, 3.48, 7.55], [-3.15, 1.68, 8.49], [-3.15, 4.13, 9.4], [-1.57, 2.32, 10.49], [-3.15, 0.51, 11.44], [-3.15, 2.97, 12.42], [-1.57, 1.16, 13.42], [-1.57, 3.79, 14.41], [-3.15, 1.85, 15.36], [-1.57, 0.04, 16.36], [-1.57, 2.67, 17.36], [-3.15, 0.73, 18.31], [-3.15, 3.36, 19.3], [-1.57, 1.55, 20.3], [-1.57, 4.05, 21.25], [-3.15, 2.24, 22.25], [-1.57, 0.43, 23.24], [-1.58, 2.89, 24.21], [-3.15, 1.09, 25.18], [-3.19, 3.72, 26.2], [-1.51, 1.74, 27.31], [-3.17, -0.11, 28.1], [-3.13, 2.73, 29.25], [-3.15, 5.2, 6.57], [-3.15, -0.95, 7.55], [-4.72, 6.11, 8.49], [-4.72, -0.31, 9.4], [-3.15, 6.75, 10.49], [-4.72, 4.94, 11.44], [-4.72, -1.46, 12.42], [-3.15, 5.59, 13.42], [-3.15, -0.65, 14.41], [-4.72, -2.58, 15.36], [-3.15, 4.48, 16.36], [-3.15, -1.77, 17.36], [-4.72, 5.17, 18.31], [-4.72, -1.08, 19.3], [-3.15, 5.98, 20.3], [-3.15, -0.38, 21.25], [-4.72, -2.19, 22.25], [-3.15, 4.86, 23.24], [-3.15, -1.54, 24.21], [-4.73, 5.54, 25.18], [-4.73, -0.76, 26.21], [-3.07, 6.22, 27.27], [-4.74, 4.42, 28.12], [-4.86, -1.79, 29.19], [-6.3, 5.2, 6.57], [-6.3, -0.95, 7.55], [-7.87, -2.76, 8.49], [-7.87, -0.31, 9.4], [-6.3, -2.11, 10.49], [-7.87, -3.92, 11.44], [-7.87, -1.46, 12.42], [-6.3, -3.27, 13.42], [-6.3, -0.65, 14.41], [-7.87, -2.58, 15.36], [-6.3, 4.48, 16.36], [-6.3, -1.77, 17.36], [-7.87, -3.7, 18.31], [-7.87, -1.08, 19.3], [-6.3, -2.88, 20.3], [-6.3, -0.38, 21.25], [-7.87, -2.19, 22.25], [-6.3, 4.86, 23.24], [-6.29, -1.54, 24.2], [-7.87, -3.35, 25.18], [-7.85, -0.7, 26.15], [-6.42, -2.65, 27.26], [-7.84, 4.23, 28.04], [-0.09, 3.57, 29.82], [-0.0, 5.2, 6.57], [-7.87, 3.48, 7.55], [-1.57, 6.11, 8.49], [-1.57, -0.31, 9.4], [-7.87, 2.32, 10.49], [-1.57, 4.94, 11.44], [-1.57, 7.4, 12.42], [-7.87, 1.16, 13.42], [-7.87, 3.79, 14.41], [-1.57, 6.28, 15.36], [-7.87, 0.04, 16.36], [-7.87, 2.67, 17.36], [-1.57, 5.17, 18.31], [-1.57, 7.79, 19.3], [-7.87, 1.55, 20.3], [-7.87, 4.05, 21.25], [-1.57, 6.67, 22.25], [-7.87, 0.43, 23.24], [-7.87, 2.89, 24.22], [-1.58, 5.53, 25.17], [-1.59, -0.71, 26.19], [-0.1, 6.2, 27.31], [-1.57, 4.22, 27.98], [-1.46, -0.64, 29.93], [-1.8, 4.54, 47.19], [-3.41, 1.69, 46.99], [-1.05, 0.16, 47.01], [-0.84, 2.93, 47.0], [-7.03, -1.37, 46.21], [-1.77, 1.61, 45.72], [-5.37, -1.44, 44.89], [-7.74, 0.07, 44.85], [-0.05, 1.74, 44.87], [-1.76, 4.57, 44.05], [-7.06, -1.3, 43.27], [-0.79, 0.27, 42.48], [-1.1, 3.2, 42.49], [-3.53, 1.49, 42.48], [-1.81, 1.64, 41.68], [-1.8, 4.62, 41.12], [-0.19, 1.56, 40.33], [-2.51, 3.06, 40.31], [-2.7, 0.34, 40.33], [-7.04, -1.31, 39.54], [-1.82, 1.66, 38.73], [-0.79, 3.23, 37.94], [-6.35, -2.71, 37.96], [-6.15, 0.02, 37.95], [-1.81, 4.6, 37.15], [-7.04, -1.29, 36.59], [-0.19, 4.51, 35.8], [-7.75, -2.84, 35.78], [-5.32, -1.14, 35.79], [-1.77, 1.63, 35.13], [-1.88, 4.62, 34.23], [-3.49, 1.77, 33.3], [-1.1, 0.31, 33.46], [-0.96, 3.03, 33.37], [-7.14, -1.24, 32.57], [-1.93, 1.73, 32.19], [-5.3, -1.47, 31.03], [-7.73, 0.18, 31.27], [-0.15, 2.13, 31.04], [-2.67, 5.32, 29.82], [-4.43, 0.11, 47.19], [-6.04, -2.74, 46.99], [-3.68, 4.59, 47.01], [-3.46, -1.5, 47.0], [-1.78, 7.49, 46.21], [-4.39, 6.04, 45.72], [-0.12, 7.43, 44.89], [-2.49, 0.07, 44.85], [-2.67, 6.17, 44.87], [-4.39, 0.13, 44.05], [-1.81, 7.56, 43.27], [-3.41, 4.71, 42.48], [-3.72, -1.23, 42.49], [-6.15, -2.94, 42.48], [-4.43, 6.08, 41.68], [-4.42, 0.19, 41.12], [-2.81, 5.99, 40.33], [-5.13, -1.37, 40.31], [-5.32, 4.77, 40.33], [-1.79, 7.56, 39.54], [-4.44, 6.09, 38.73], [-3.41, -1.2, 37.94], [-1.1, 6.15, 37.96], [-0.9, 0.02, 37.95], [-4.43, 0.17, 37.15], [-1.8, 7.57, 36.59], [-2.81, 0.08, 35.8], [-2.51, 6.02, 35.78], [-0.07, 7.72, 35.79], [-4.41, 6.1, 35.16], [-4.5, 0.26, 34.22], [-6.14, -2.59, 33.37], [-3.74, 4.63, 33.4], [-3.6, -1.4, 33.5], [-1.88, 7.59, 32.7], [-4.46, 6.16, 32.22], [-0.44, 7.41, 31.25], [-2.38, 0.14, 31.3], [-2.8, 6.32, 31.39], [-4.67, 0.5, 30.12], [-7.05, 4.54, 47.19], [-0.79, 6.12, 46.99], [-6.3, 0.16, 47.01], [-6.09, 2.93, 47.0], [-4.4, 3.06, 46.21], [-7.01, 1.61, 45.72], [-2.74, 3.0, 44.89], [-5.12, 4.5, 44.85], [-5.3, 1.74, 44.87], [-7.01, 4.57, 44.05], [-4.43, 3.13, 43.27], [-6.04, 0.27, 42.48], [-6.35, 3.2, 42.49], [-0.9, 5.92, 42.48], [-7.05, 1.64, 41.68], [-7.04, 4.62, 41.12], [-5.44, 1.56, 40.33], [-7.75, 3.06, 40.31], [-0.07, 4.77, 40.33], [-4.41, 3.13, 39.54], [-7.06, 1.66, 38.73], [-6.04, 3.23, 37.94], [-3.72, 1.72, 37.96], [-3.53, 4.45, 37.95], [-7.05, 4.6, 37.15], [-4.42, 3.14, 36.59], [-5.44, 4.51, 35.8], [-5.13, 1.59, 35.78], [-2.7, 3.29, 35.79], [-7.04, 1.65, 35.09], [-7.07, 4.65, 34.21], [-0.85, 6.21, 33.47], [-6.35, 0.3, 33.36], [-6.21, 3.0, 33.35], [-4.55, 3.24, 32.43], [-7.22, 1.73, 32.15], [-3.04, 2.82, 31.07], [-5.25, 4.68, 31.37], [-5.68, 2.03, 30.95], [-6.69, 5.06, 30.08]], "relaxed_positions_A": [[-4.72, 0.76, 6.57], [-4.72, 3.48, 7.55], [-6.3, 1.68, 8.49], [-6.3, 4.13, 9.4], [-4.72, 2.32, 10.49], [-6.3, 0.51, 11.44], [-6.3, 2.97, 12.42], [-4.72, 1.16, 13.42], [-4.72, 3.79, 14.41], [-6.3, 1.85, 15.36], [-4.72, 0.04, 16.36], [-4.72, 2.67, 17.36], [-6.3, 0.73, 18.31], [-6.3, 3.36, 19.3], [-4.72, 1.55, 20.3], [-4.72, 4.05, 21.25], [-6.3, 2.24, 22.25], [-4.72, 0.43, 23.24], [-4.72, 2.92, 24.2], [-6.29, 1.13, 25.16], [-6.24, 3.73, 26.17], [-4.71, 1.76, 27.21], [-6.4, -0.04, 28.07], [-6.27, 2.57, 29.23], [-1.57, 0.76, 6.57], [-1.57, 3.48, 7.55], [-3.15, 1.68, 8.49], [-3.15, 4.13, 9.4], [-1.57, 2.32, 10.49], [-3.15, 0.51, 11.44], [-3.15, 2.97, 12.42], [-1.57, 1.16, 13.42], [-1.57, 3.79, 14.41], [-3.15, 1.85, 15.36], [-1.57, 0.04, 16.36], [-1.57, 2.67, 17.36], [-3.15, 0.73, 18.31], [-3.15, 3.36, 19.3], [-1.57, 1.55, 20.3], [-1.57, 4.05, 21.25], [-3.15, 2.24, 22.25], [-1.57, 0.43, 23.24], [-1.6, 2.92, 24.21], [-3.16, 1.11, 25.18], [-3.19, 3.74, 26.21], [-1.58, 1.78, 27.23], [-3.15, -0.09, 28.14], [-3.08, 2.72, 29.29], [-3.15, 5.2, 6.57], [-3.15, -0.95, 7.55], [-4.72, 6.11, 8.49], [-4.72, -0.31, 9.4], [-3.15, 6.75, 10.49], [-4.72, 4.94, 11.44], [-4.72, -1.46, 12.42], [-3.15, 5.59, 13.42], [-3.15, -0.65, 14.41], [-4.72, -2.58, 15.36], [-3.15, 4.48, 16.36], [-3.15, -1.77, 17.36], [-4.72, 5.17, 18.31], [-4.72, -1.08, 19.3], [-3.15, 5.98, 20.3], [-3.15, -0.38, 21.25], [-4.72, -2.19, 22.25], [-3.15, 4.86, 23.24], [-3.16, -1.51, 24.21], [-4.73, 5.56, 25.19], [-4.74, -0.72, 26.23], [-3.12, 6.23, 27.26], [-4.75, 4.4, 28.15], [-4.93, -1.74, 29.26], [-6.3, 5.2, 6.57], [-6.3, -0.95, 7.55], [-7.87, -2.76, 8.49], [-7.87, -0.31, 9.4], [-6.3, -2.11, 10.49], [-7.87, -3.92, 11.44], [-7.87, -1.46, 12.42], [-6.3, -3.27, 13.42], [-6.3, -0.65, 14.41], [-7.87, -2.58, 15.36], [-6.3, 4.48, 16.36], [-6.3, -1.77, 17.36], [-7.87, -3.7, 18.31], [-7.87, -1.08, 19.3], [-6.3, -2.88, 20.3], [-6.3, -0.38, 21.25], [-7.87, -2.19, 22.25], [-6.3, 4.86, 23.24], [-6.28, -1.52, 24.19], [-7.88, -3.32, 25.2], [-7.84, -0.68, 26.09], [-6.36, -2.65, 27.21], [-7.86, 4.27, 28.04], [-0.06, 3.56, 29.89], [-0.0, 5.2, 6.57], [-7.87, 3.48, 7.55], [-1.57, 6.11, 8.49], [-1.57, -0.31, 9.4], [-7.87, 2.32, 10.49], [-1.57, 4.94, 11.44], [-1.57, 7.4, 12.42], [-7.87, 1.16, 13.42], [-7.87, 3.79, 14.41], [-1.57, 6.28, 15.36], [-7.87, 0.04, 16.36], [-7.87, 2.67, 17.36], [-1.57, 5.17, 18.31], [-1.57, 7.79, 19.3], [-7.87, 1.55, 20.3], [-7.87, 4.05, 21.25], [-1.57, 6.67, 22.25], [-7.87, 0.43, 23.24], [-7.88, 2.92, 24.21], [-1.58, 5.55, 25.19], [-1.62, -0.69, 26.18], [-0.02, 6.26, 27.17], [-1.5, 4.26, 28.01], [-1.45, -0.71, 29.95], [-1.75, 4.5, 47.27], [-3.36, 1.65, 47.07], [-1.0, 0.11, 47.09], [-0.78, 2.88, 47.09], [-6.97, -1.42, 46.29], [-1.71, 1.56, 45.8], [-5.31, -1.48, 44.97], [-7.68, 0.02, 44.93], [0.01, 1.7, 44.95], [-1.71, 4.52, 44.13], [-7.0, -1.35, 43.35], [-0.73, 0.23, 42.56], [-1.04, 3.15, 42.57], [-3.47, 1.45, 42.56], [-1.75, 1.6, 41.76], [-1.74, 4.57, 41.2], [-0.13, 1.51, 40.41], [-2.45, 3.02, 40.39], [-2.64, 0.29, 40.41], [-6.98, -1.35, 39.62], [-1.76, 1.61, 38.81], [-0.73, 3.18, 38.02], [-6.29, -2.76, 38.04], [-6.09, -0.03, 38.03], [-1.75, 4.55, 37.23], [-6.99, -1.34, 36.67], [-0.13, 4.46, 35.88], [-7.7, -2.89, 35.86], [-5.27, -1.19, 35.87], [-1.72, 1.59, 35.13], [-1.82, 4.57, 34.26], [-3.42, 1.73, 33.39], [-1.06, 0.26, 33.55], [-0.89, 2.96, 33.46], [-7.07, -1.3, 32.64], [-1.87, 1.68, 32.21], [-5.34, -1.55, 31.15], [-7.72, 0.12, 31.37], [-0.14, 2.07, 31.1], [-2.91, 5.28, 29.8], [-4.37, 0.06, 47.27], [-5.98, -2.79, 47.07], [-3.62, 4.54, 47.09], [-3.41, -1.55, 47.09], [-1.72, 7.45, 46.29], [-4.33, 5.99, 45.8], [-0.06, 7.38, 44.97], [-2.44, 0.02, 44.93], [-2.62, 6.13, 44.95], [-4.33, 0.09, 44.13], [-1.75, 7.51, 43.35], [-3.36, 4.66, 42.56], [-3.67, -1.28, 42.57], [-6.09, -2.99, 42.56], [-4.37, 6.03, 41.76], [-4.36, 0.14, 41.2], [-2.76, 5.94, 40.41], [-5.07, -1.41, 40.39], [-5.27, 4.72, 40.41], [-1.73, 7.51, 39.62], [-4.38, 6.04, 38.81], [-3.36, -1.25, 38.02], [-1.04, 6.11, 38.04], [-0.85, -0.03, 38.03], [-4.37, 0.12, 37.23], [-1.74, 7.53, 36.67], [-2.76, 0.03, 35.88], [-2.45, 5.97, 35.86], [-0.02, 7.68, 35.87], [-4.36, 6.05, 35.17], [-4.44, 0.22, 34.26], [-6.08, -2.63, 33.5], [-3.7, 4.59, 33.5], [-3.55, -1.45, 33.58], [-1.83, 7.55, 32.75], [-4.43, 6.13, 32.28], [-0.43, 7.32, 31.3], [-2.29, 0.1, 31.37], [-2.78, 6.27, 31.44], [-4.69, 0.59, 30.02], [-7.0, 4.5, 47.27], [-0.73, 6.08, 47.07], [-6.25, 0.11, 47.09], [-6.03, 2.88, 47.09], [-4.34, 3.02, 46.29], [-6.96, 1.56, 45.8], [-2.69, 2.95, 44.97], [-5.06, 4.45, 44.93], [-5.24, 1.7, 44.95], [-6.96, 4.52, 44.13], [-4.38, 3.08, 43.35], [-5.98, 0.23, 42.56], [-6.29, 3.15, 42.57], [-0.85, 5.88, 42.56], [-7.0, 1.6, 41.76], [-6.99, 4.57, 41.2], [-5.38, 1.51, 40.41], [-7.7, 3.02, 40.39], [-0.02, 4.72, 40.41], [-4.35, 3.08, 39.62], [-7.01, 1.61, 38.81], [-5.98, 3.18, 38.02], [-3.67, 1.68, 38.04], [-3.47, 4.4, 38.03], [-7.0, 4.55, 37.23], [-4.36, 3.1, 36.67], [-5.38, 4.46, 35.88], [-5.07, 1.54, 35.86], [-2.64, 3.25, 35.87], [-6.99, 1.61, 35.11], [-7.02, 4.6, 34.24], [-0.8, 6.18, 33.56], [-6.3, 0.24, 33.44], [-6.16, 2.92, 33.46], [-4.5, 3.19, 32.53], [-7.18, 1.68, 32.2], [-3.0, 2.79, 31.15], [-5.24, 4.61, 31.51], [-5.71, 2.02, 30.99], [-6.6, 5.03, 30.11]], "largest_force_eV_per_A": 0.075}, "notes_on_the_results": {"warnings": ["Alone, the slab of OsAl₂ has states deep in its gap, as a face that isn't fully reconstructed does. Its bare levels, the dipole and the work may therefore be far from a real surface's, and so may the line-up where the crystals hardly bond.", "The joined cell has rearranged, moving an atom of Al in OsAl₂ by 1.4 Å and an atom of Zn in ZnTiO₃ by 1.6 Å, and another search could end elsewhere.", "The crystals have begun to react or mix, and the values include that. These atoms have lost at least half of their shortest bonds to their own crystal, and are bonded to the other: 1 Zn of ZnTiO₃ (from O to Os)."]}, "run_times": ["structure search with the learned potential PET-MAD and D3 (240 atoms): 597 s on 16 vCPUs (AMD EPYC).", "r²SCAN+rVV10 potentials and edges of a bulk crystal in our DFT code, 2 runs (3 to 10 atoms): 3 to 10 s each on 16 vCPUs (AMD EPYC).", "HSE06 band edges of a bulk crystal in our DFT code, 2 runs (3 to 10 atoms): 5 to 10 s each on 16 vCPUs (AMD EPYC).", "r²SCAN+rVV10 relaxation of a slab in our DFT code, 3 runs (120 to 240 atoms): 89 to 558 s each on 16 vCPUs (AMD EPYC, Intel Xeon).", "r²SCAN+rVV10 single point of a slab in our DFT code (240 atoms): 340 s on 60 vCPUs (Intel Xeon).", "r²SCAN+rVV10 single point of a slab in our DFT code, 2 runs (120 atoms): 53 to 174 s each on 16 vCPUs (AMD EPYC)."]}